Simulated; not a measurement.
{"formula": "K2Pd(IO3)6", "space_group": "R-3", "property": "Bader charges", "method": {"name": "r²SCAN, with Bader's analysis of the density", "program": "our DFT code", "known_error": "In our tests on over 100 crystals, our DFT code's and VASP's mean charges of an element differed by 0.01 e in the median, and by about 0.3 e at most, in perchlorates, where our DFT code's match a calculation with all the electrons."}, "notes": ["Sites are numbered by element in the order of the structure's list, and are given only where an element's atoms differ by 0.05 e or more.", "A Bader charge is not an oxidation state: in a salt it's usually smaller, and in an alloy it also counts how the atoms share the space.", "Our own script averages the atoms' charges, and gives any maximum of the density on a bond between two like atoms of a non-metal or metalloid to those atoms.", "The values leave out spin–orbit coupling.", "The remaining notes are on the crystal's structure and ground state.", "In our tests on compounds of Rh, Ir, Pd, Pt or Au with oxygen or a halogen, the gap in r²SCAN was typically 30 to 50% narrower than HSE06's, which may itself be too wide."], "structure": {"cell": {"a": 11.243, "c": 11.386}, "sites": [["K", "6c", 0, 0, 0.3234], ["Pd", "3a", 0, 0, 0], ["I", "18f", 0.0191, 0.4107, 0.7739], ["O", "18f", 0.0544, 0.5717, 0.3614], ["O", "18f", 0.0663, 0.5387, 0.1196], ["O", "18f", 0.0732, 0.9108, 0.1065]], "relaxed_in": "r²SCAN", "starting_structure": "a guess, made by putting other elements into another crystal's structure, and relaxing or resizing it with learned potentials"}, "values": {"mean_charges_e": {"K": 0.9, "Pd": 1.58, "I": 2.68, "O": -1.08}, "charges_of_unlike_sites_e": {"O1": -1.13, "O2": -1.1, "O3": -1.02}, "mean_basin_volumes_Å3": {"K": 19.5, "Pd": 10.9, "I": 16.2, "O": 14.9}}, "ground_state": {"method": "r²SCAN", "program": "our DFT code", "energy_above_hull_meV_per_atom": 0, "magnetic_order": "none"}, "run_times": {"this_property": ["Our DFT code, r²SCAN single point with Bader charges (27 atoms, 5×5×5 k-mesh): 11 s on 16 vCPUs (AMD EPYC)."]}}